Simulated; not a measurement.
{"formula": "Sr2Cu6Zn3", "space_group": "R-3c", "property": "Bader charges", "method": {"name": "r²SCAN, with Bader's analysis of the density", "program": "our DFT code", "known_error": "In our tests on over 100 crystals, our DFT code's and VASP's mean charges of an element differed by 0.01 e in the median, and by about 0.3 e at most, in perchlorates, where our DFT code's match a calculation with all the electrons."}, "notes": ["A Bader charge is not an oxidation state: in a salt it's usually smaller, and in an alloy it also counts how the atoms share the space.", "Our own script averages the atoms' charges, and gives any maximum of the density on a bond between two like atoms of a non-metal or metalloid to those atoms.", "Electrons between the atoms, as in an electride, count as an atom's unless the density has a maximum there."], "structure": {"cell": {"a": 7.993, "c": 20.436}, "sites": [["Sr", "12c", 0, 0, 0.0937], ["Cu", "36f", 0.0139, 0.3703, 0.3509], ["Zn", "18e", 0.1945, 0, 0.25]], "relaxed_in": "r²SCAN", "starting_structure": "a guess, made by putting other elements into another crystal's structure, and relaxing or resizing it with learned potentials"}, "values": {"mean_charges_e": {"Sr": 1.34, "Cu": -0.42, "Zn": -0.06}, "mean_basin_volumes_Å3": {"Sr": 17.9, "Cu": 17.7, "Zn": 15.4}}, "ground_state": {"method": "r²SCAN", "program": "our DFT code", "energy_above_hull_meV_per_atom": 59, "magnetic_order": "none"}, "run_times": {"this_property": ["Our DFT code, r²SCAN single point with Bader charges (22 atoms, 320 k-points): 39 s on 16 vCPUs (Intel Xeon)."]}}